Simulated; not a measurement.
{"series": "Pairs of S on a site of N with a defect on a site of Al in wurtzite AlN, at the charge -1", "what_changes": "the partner", "about": "These values are gathered from the members' own records, and the series may have further members that aren't given here. A pair of members is compared in the methods that have both. The methods disagree on it if two put it in opposite orders, each by more than any stated margin, and it's otherwise too close to tell if one is within that margin. Signs are counted likewise. A percentage is null where the mean size is within the margin. Agreement between methods doesn't show that they're right.", "quantities": [{"quantity": "the relaxation volume with the Fermi level tied to the valence band's edge, in Å³", "methods_and_checks": ["Plane-wave PAW DFT, from supercells' stresses, with each method on its own lattice. Against measurements, and as a share of their mean size, HSE06 missed the volumes of 12 dopants in Si, Ge, GaAs and diamond by 20% on average, the pressure shifts of 16 levels in Si, Ge, GaAs and InP by 19%, and the traceless dipoles of 6 defects in Si and diamond by 26%, with every clear sign right. Most of those levels' shifts are largely the band's own. No other host was checked, and so no oxide or nitride."], "members": [{"member": "B on a site of Al", "HSE06": 6.7, "DD-r²SCAN": 7.1, "r²SCAN": 7.1}, {"member": "Ga on a site of Al", "HSE06": 20.0, "DD-r²SCAN": 19.7, "r²SCAN": 20.1}, {"member": "Ge on a site of Al", "HSE06": 22.0, "DD-r²SCAN": 21.9, "r²SCAN": 22.1}, {"member": "Li on a site of Al", "HSE06": 12.8, "DD-r²SCAN": 12.8, "r²SCAN": 12.8}, {"member": "Zr on a site of Al", "HSE06": 22.8, "DD-r²SCAN": 23.5, "r²SCAN": 23.5}, {"member": "a vacancy of Al", "HSE06": 11.1, "DD-r²SCAN": 11.1, "r²SCAN": 11.0}], "agreement": {"margin": 0.7, "all methods": {"on_each_member's_sign": {"agree": 6, "disagree": 0}, "on_each_pair's_order": {"agree": 15, "disagree": 0}}, "DD-r²SCAN against HSE06": {"on_each_member's_sign": {"agree": 6, "disagree": 0}, "on_each_pair's_order": {"agree": 15, "disagree": 0}, "mean_difference": 0.117, "mean_absolute_difference_as_percent_of_the_mean_size": 1.6, "mean_absolute_difference_in_changes_between_members_as_percent_of_their_mean_size": 5.4}, "r²SCAN against HSE06": {"on_each_member's_sign": {"agree": 6, "disagree": 0}, "on_each_pair's_order": {"agree": 15, "disagree": 0}, "mean_difference": 0.2, "mean_absolute_difference_as_percent_of_the_mean_size": 1.5, "mean_absolute_difference_in_changes_between_members_as_percent_of_their_mean_size": 4.3}}}]}